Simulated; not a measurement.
{"material": "amorphous C₆₁H₁₆Si₁₃N₁₀ at 2.224 g/cm³", "nominal_atomic_percent": {"C": 61.0, "H": 16.0, "N": 10.0, "Si": 13.0}, "how_its_cells_were_made": "Learned potentials (NEPs) cooled 6 melts of about 115 atoms (starting temperature 4000 K) at 8.8 K/ps, at the stated density. Of several coolings of each, the amorphous one of lowest energy was annealed by the learned potential PET-MAD. The amorphous ones were 1 from NEP89. VASP, in r²SCAN+rVV10 without spin, then relaxed each glass's atoms at 0 K. Springs hindered gas molecules from forming while it was hot. The density is an input. So fast a quench leaves far more dangling bonds than a real film has, and the composition may really crystallise or unmix.", "no_result": "Its thermal conductivity was to be calculated by the theory of Allen and Feldman, in r²SCAN+rVV10 by our DFT code. Our mean needs 3 amorphous cells with a value, and it had 1.", "notes_on_the_results": {"remarks": ["5 of the 6 melts ended with crystallites or stacked layers, and are left out."]}, "run_times": ["r²SCAN+rVV10 relaxation, perturbation theory and Allen–Feldman sums in our DFT code (115 atoms): 563 s on 16 vCPUs (AMD EPYC)."]}